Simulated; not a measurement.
{"reaction": "ReCl5 + SiH2 → Re(SiH2Cl)Cl4", "what": "Insertion in the gas: SiH2 inserts into the Re–Cl bond.", "about": "One reaction of two uncharged molecules in the gas. The first is a precursor for atomic layer or chemical vapour deposition, a fragment of one or the product of its earlier exchanges, and the other a co-reactant, etchant, by-product or radical that it may meet. Such reactions run where doses overlap, and are only analogues of those on a surface. The reaction was listed by rule, so the same pair may react faster in another way, and its molecules may never have been made. Each is taken as a monomer, though some, such as BH3 and many of Al's, dimerise. Formulas show which atoms are joined, and no multiple bonds.", "method": {"program": "PySCF 2.15.1, in Gaussian basis sets with density fitting. Elements beyond Kr have scalar-relativistic core potentials, and lighter ones no relativity.", "search": "The learned potential OrbMol-v2 searched each molecule's shapes, conformers and spins. It sought the path from random guesses with the bonds half made, and by drawing the free molecules together, and followed each saddle down on both sides. Isomers of one complex are taken to interconvert freely.", "structures": "The lowest few forms of each molecule and the lowest path's saddles were relaxed in ωB97X-D3(BJ), in def2-TZVP with def2-SVP on C and H. So were that path's intermediates, and the reactants' complex and the deepest one where the potential binds them by over 34 kJ/mol, in one whole spin. That functional also gave the harmonic vibrations (by finite differences), the dipoles, the Mayer bond orders and the Hirshfeld charges, whose free atoms are spherical, spin-restricted Hartree–Fock ones.", "energies": "Single points on those structures in def2-TZVPD, with no counterpoise correction. ωB97M-V is the main method, and each molecule has the spin that is lowest in it. Open shells are unrestricted, and so is a singlet saddle, pair's complex or molecule with a partly filled d shell, where ωB97X-D3(BJ) finds that lower. Those states were tested for stability only in that functional, from which the others start. The d⁰ molecules of Cr, Ru and Os were tested too, unless a doubt says otherwise, but are taken as open shells only where all four functionals prefer that by 8 kJ/mol or more, since exact exchange favours it. Other singlet molecules are restricted and untested. r²SCAN has no exact exchange, and usually puts barriers too low. Spin–orbit coupling is left out, but for the levels of free O, OH and halogen atoms, which are from separate first-order PBE0 runs in our DFT code.", "CCSD(T)": "On restricted Hartree–Fock orbitals with a frozen core, in def2-TZVPP, plus MP2's change on going to def2-QZVPP. It isn't extrapolated to a complete basis. Transition metals' outer s and p shells, and the d shells of Ga to Br and In to I, are correlated in these valence bases with no counterpoise correction, which overbinds their saddles and complexes (by up to 26 kJ/mol, or 39%, in a few tests in MP2).", "thermal_terms": "Ideal gases at 1 bar, of rigid rotors with unscaled harmonic vibrations, each in one conformer. The entropy of modes under about 100 cm⁻¹ is damped by Grimme's formula. All the methods share these terms.", "rates": "Transition-state theory from the free reactants over each saddle, with Eckart's tunnelling. That is in series with their meeting, as hard spheres 5 Å across, and with the products' parting, by detailed balance with such a meeting (or for a single product, with its falling apart at kT/h). They're forward rates, in the limit of high pressure, with any complex in a steady state. An error of 10 kJ/mol changes one eightfold at 300 °C. The shared entropies' error can be tenfold too, and isn't in the spread."}, "known_errors": ["Against measurements on small molecules, ωB97M-V missed three of our five marks. Its reaction enthalpies are off by 7 kJ/mol on average (8%) in 27 cases with no transition metal, which passed, and by 20 (24%) in 14 with one, which missed. Its 16 rates of abstraction are off threefold on average, which passed. Its 12 other rates are off twentyfold, and their changes between like cases by 106%, which missed. The worst are its only two of transition metals: Ti(NMe2)4 with NH3 is ten million times too slow, for no known reason, and Fe(CO)4 with H2, which changes spin, 20,000 times too fast. Its 20 activation energies are off by 7 kJ/mol (42%), which missed. In that order CCSD(T), which lacks that Ti case, is off by 6%, 16%, elevenfold, eightfold and 21%. Four more cases have no calculated rate. Nearly all the rates are of silanes and germanes, and none is of Mo, W, Ru, Rh or Ir, nor of an exchange between centres, a silylation, an addition to an oxo or a transfer of O.", "In 47 random cases with a rate, most of them small, a separate search from other random starts gave one over ten times higher in 1 (2%), by 300,000 times, and over ten times lower in 2.", "DFT refines only the potential's lowest saddle for a stage, unless that fails. "], "molecules": {"ReCl5": {"spin": "triplet", "other_spins_over_it_kJ_mol": {"singlet, as one determinant that mixes spins (⟨S²⟩ is 1.00 in ωB97M-V), so the pure spin's gap can be twice this": {"ωB97M-V": 32.3, "PW6B95-D3(BJ)": 27.5, "PBE0-D3(BJ)": 29.9, "r²SCAN-D4": 32.7}}, "reacting_bonds": ["Re–Cl 2.29 Å, order 1.04"], "charges_e": ["Re +0.46"], "dipole_D": 0.01, "symmetry_number": 6}, "SiH2": {"spin": "singlet", "dipole_D": 0.27, "symmetry_number": 2}, "Re(SiH2Cl)Cl4": {"spin": "triplet", "other_spins_over_it_kJ_mol": {"singlet, as one determinant that mixes spins (⟨S²⟩ is 0.96 in ωB97M-V), so the pure spin's gap can be twice this": {"ωB97M-V": 31.5, "PW6B95-D3(BJ)": 26.7, "PBE0-D3(BJ)": 29.7, "r²SCAN-D4": 32.9}}, "reacting_bonds": ["Re–Si 2.43 Å, order 0.89", "Si–Cl 2.08 Å, order 1.01"], "charges_e": ["Re +0.30", "Si +0.29"], "dipole_D": 3.42, "symmetry_number": 1}}, "the_parted_bond_in_the_product": "Re–Cl 2.69 Å, order 0.32", "reaction_enthalpy_at_298_K_kJ_mol": {"ωB97M-V": -285.2, "PW6B95-D3(BJ)": -290.6, "PBE0-D3(BJ)": -295.6, "r²SCAN-D4": -290.6, "CCSD(T)": -280.8, "range": "14.8 kJ/mol, 5% of their mean size", "signs": "agree"}, "of_which_zero_point_kJ_mol": 17.2, "reaction_entropy_at_298_K_J_mol_K": -150.5, "ωB97M-V_reaction_free_energy_at_1_bar_kJ_mol": {"100 °C": -228.6, "200 °C": -213.1, "300 °C": -197.6, "400 °C": -182.2}, "paths": [{"whole_spin": "triplet", "tries": 64, "path": "The lowest found. A lower one may exist.", "stages": [{"no_barrier": "On the potential the free reactants can fall together into the product with no barrier. ωB97X-D3(BJ) single points at 16 places on that approach, from -11 to -343 kJ/mol over those molecules in their lowest spins, show none over 4 kJ/mol, though one between two of them wouldn't show, and that functional and basis tend to bind more than ωB97M-V does."}], "lowest_complexes_found": [{"what": "the reactants' complex", "enthalpy_over_the_free_reactants_at_298_K_kJ_mol": {"ωB97M-V": -125.5, "PW6B95-D3(BJ)": -129.7, "PBE0-D3(BJ)": -133.3, "r²SCAN-D4": -121.7, "range": "11.6 kJ/mol, 9% of their mean size", "signs": "agree"}, "entropy_at_298_K_J_mol_K": -130.3, "parting": ["Re–Cl 2.54 Å, order 0.39"], "forming": ["Re–Si 3.62 Å, order 0.03", "Si–Cl 2.12 Å, order 0.94"], "other_bonds_between_the_two": ["Cl–Si 3.01 Å, order 0.14"], "charge_on_the_first_reactants_atoms_e": -0.14, "spin_on_them": 1.15}]}], "rates": {"no_saddle": "The methods enter only by the reaction's free energy, so their agreement says nothing of the rate's error.", "°C": [100, 200, 300, 400], "log10_rate_constant_cm3_per_molecule_and_s": {"hard spheres": [-9.4, -9.3, -9.3, -9.2]}, "ωB97M-V_log10_chance_per_collision": [0.0, 0.0, 0.0, 0.0], "ωB97M-V_limited_at_300_°C_by": "the reactants' meeting, so this is only a ceiling, and the need to line up can make the real rate far lower"}, "doubts": ["A single product has to lose its energy in collisions, so at a reactor's low pressure the rate can be far lower, or the product may fall apart in another way.", "An open 5d shell has strong spin–orbit coupling, which is left out, and can move these energies by tens of kJ/mol."], "notes_on_the_results": {"doubts": ["In the product the parted bond is only 0.40 Å longer than it was, so some of it remains, as a bridge or as in a σ complex."]}, "run_times": ["search over shapes, conformers and spins, with the learned potential OrbMol-v2, 3 runs (3 to 9 atoms): 13 to 62 s each on 4 vCPUs (AMD EPYC, Intel Xeon).", "ωB97X-D3(BJ) relaxations and vibrations, and single points in four functionals, in PySCF (6 atoms): 3,505 s on 16 vCPUs (AMD EPYC).", "ωB97X-D3(BJ) relaxations and vibrations, and single points in four functionals, in PySCF (3 atoms): 13 s on 4 vCPUs (AMD EPYC).", "ωB97X-D3(BJ) relaxations and vibrations, and single points in four functionals, in PySCF (9 atoms): 6,215 s on 8 vCPUs (Intel Xeon).", "search for a reaction's path, with the learned potential OrbMol-v2 (9 atoms): 130 s on 16 vCPUs (AMD EPYC).", "ωB97X-D3(BJ) single points along a path, in PySCF (9 atoms): 2,444 s on 8 vCPUs (Intel Xeon).", "ωB97X-D3(BJ) relaxation of a complex, its vibrations, and single points in four functionals, in PySCF (9 atoms): 3,086 s on 8 vCPUs (Intel Xeon).", "CCSD(T) in a triple-zeta basis, and MP2 in that and a quadruple-zeta one, in PySCF (6 atoms): 4,475 s on 16 vCPUs (AMD EPYC).", "CCSD(T) in a triple-zeta basis, and MP2 in that and a quadruple-zeta one, in PySCF (3 atoms): 7 s on 4 vCPUs (AMD EPYC).", "CCSD(T) in a triple-zeta basis, and MP2 in that and a quadruple-zeta one, in PySCF (9 atoms): 9,245 s on 32 vCPUs (AMD EPYC)."]}